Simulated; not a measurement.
{"material": "R-3m Cs₂O(10-14) on R-3m CuAlO₂(01-12)", "family": "junctions of semiconductors and insulators", "design": {"substrate": "CuAlO2", "film": "Cs2O", "fit": 1}, "method": "One abrupt interface between two stoichiometric slabs in vacuum, at 0 K, with the film strained to the substrate. Indices are on the axes of each space group's standard setting. Each crystal was relaxed beforehand in r²SCAN+rVV10 in VASP. The learned potential PET-MAD ranked its faces and endings, and with D3 chose the arrangement, and but for magnetic metals and some other magnets set the film's thinning and inner displacements and each slab's far face, which DFT holds as they are. r²SCAN+rVV10 in our DFT code (PAW, 480 eV, dipole correction) relaxed up to 6 Å on each side of the interface, and the same atoms of each slab alone, for up to three pairs of endings. The values are those of the pair with the highest work of separation less the cost of its two cuts, which is the potential's less what the bare slabs gain in DFT. Band edges are those of the unstrained bulk crystals in HSE06, plus any spin–orbit shift from r²SCAN in VASP, lined up by the atoms' potentials in each slab's middle, and followed to the interface along any field there.", "check_against_measurements": {"summary": "The valence offsets were compared with published measurements on 103 pairs, whatever face was measured, and the conduction offsets on 40, many of them derived from measured gaps. They were 0.91 and 0.93 eV off (root mean square). Half of the valence offsets were within 0.38 eV, but 19 missed by over 1 eV, and the worst by 3.9 eV. Sorted afterwards, those with a face that is said to be made neutral by a partly filled plane, or with a warning of a field, did no better than predicting no change, and those with a gap of over 6 eV were about 1.2 eV off. The work and the dipole are unchecked. About a fifth of the library was added after this comparison: most of its magnets, ordered alloys and semimetals, every crystal of over 24 atoms, and those with Pr, Nd or a noble gas.", "properties": {"valence offset": {"bar": "missed, with a mean error in a change of 0.92 eV, against a bar of 0.35 and 1.76 for predicting no change", "least_change_taken_as_resolved": "0.95 eV"}, "conduction offset": {"bar": "missed, with a mean error in a change of 0.70 eV, against a bar of 0.35 and 1.42 for predicting no change", "least_change_taken_as_resolved": "0.95 eV"}}}, "known_limit": "Our DFT code often warns that a k-mesh, which is shifted off Γ, lacks the crystal's symmetry. For 107 bulk crystals with that warning, the HSE06 gaps were within 0.1 eV of VASP's. Its effect on the slabs is untested.", "warnings": ["Nothing tests how far the two crystals would react in time, or whether this interface could be grown. Other faces, endings or oxygen contents can give very different values."], "substrate": {"formula": "CuAlO2", "space_group": "R-3m", "lattice_lengths_A": [2.834, 2.834, 16.945], "face": "(01-12)", "cells_in_the_ending": 1, "outer_planes_before_relaxing": "O, CuAl at 0.5 Å, O at 1.0 Å, O at 2.4 Å", "on_the_relaxed_bare_face": "each element's outermost atom lies at a depth of 0.0 Å for O, 0.5 Å for Cu and 0.6 Å for Al", "hse06_gap_eV": 3.5, "r2scan_rvv10_gap_without_spin_orbit_coupling_eV": 2.24, "spin_orbit_coupling_included": true, "bare_ionisation_energy_eV": 5.93, "bare_electron_affinity_eV": 2.43}, "film": {"formula": "Cs2O", "space_group": "R-3m", "lattice_lengths_A": [4.155, 4.155, 19.272], "face": "(10-14)", "cells_in_the_ending": 1, "outer_planes_before_relaxing": "Cs₂O, Cs₂O at 2.9 Å", "on_the_relaxed_bare_face": "each element's outermost atom lies at a depth of 0.0 Å for Cs and 0.6 Å for O", "note": "The lattice lengths are the unstrained crystal's, and the bare levels the strained film's.", "hse06_gap_eV": 2.27, "r2scan_rvv10_gap_without_spin_orbit_coupling_eV": 1.58, "spin_orbit_coupling_included": true, "bare_ionisation_energy_eV": 2.63, "bare_electron_affinity_eV": 0.37}, "fit": "2 cells of Cs₂O(10-14) on 4 of CuAlO₂(01-12), with [1-210] along [4-1-3-1], in 66.7 Å² and 170 atoms; the film is strained by +2.6% and −2.5% in the plane and +0.4% along its normal", "values": {"valence_offset_eV": 0.43, "conduction_offset_eV": -0.8, "work_of_separation_J_per_m2": 0.88, "shortest_distance_across_A": 1.76, "interface_dipole_eV": -2.87, "alignment": "straddling (type I), with the lower conduction edge in Cs₂O and the higher valence edge in Cs₂O"}, "standard_errors": {}, "definitions": {"valence_offset_eV": "The film's valence edge less the substrate's.", "conduction_offset_eV": "The film's conduction edge less the substrate's.", "work_of_separation_J_per_m2": "The energy to part the interface into two relaxed slabs, with the film still strained.", "shortest_distance_across_A": "The shortest distance between an atom of the substrate and one of the film.", "interface_dipole_eV": "How far joining raises the film's levels against the substrate's, from where a common vacuum level puts them."}, "search": ["the learned potential PET-MAD, with D3's dispersion, relaxed 32 placings, and has a work of separation of 0.87 J/m² for this one", "CuAlO₂ ends, before relaxing and in one cell of its face, in O, CuAl at 0.5 Å, O at 1.0 Å, O at 2.4 Å", "Cs₂O ends, before relaxing and in one cell of its face, in Cs₂O, Cs₂O at 2.9 Å"], "other_endings": [], "bonding": "shortest distance across 1.76 Å (O–Al, the film's atom first); contacts within 1.17 times their covalent radii and 0.7 Å of both atoms' shortest: O–Al 1.5 per nm² at 1.76 Å, Cs–O 9.0 per nm² at 3.12–3.31 Å, Cs–Al 3.0 per nm² at 3.25–3.42 Å, Cs–Cu 9.0 per nm² at 3.40–4.00 Å", "structure": {"cell_A": [[5.669, 5.881, 0.0], [-5.669, 5.881, 0.0], [0.0, 0.0, 51.2]], "symbols": "O Cu Al O O Cu Al O O Cu Al O O Cu Al O O Cu Al O O Cu Al O O Cu Al O O Cu Al O O Cu Al O O Cu Al O O Cu Al O O Cu Al O O Cu Al O O Cu Al O O Cu Al O O Cu Al O O Cu Al O O Cu Al O O Cu Al O O Cu Al O O Cu Al O O Cu Al O O Cu Al O O Cu Al O O Cu Al O O Cu Al O O Cu Al O O Cu Al O O Cu Al O O Cu Al O O Cu Al O O Cu Al O Cs O Cs Cs O Cs Cs O Cs Cs O Cs Cs O Cs Cs O Cs Cs O Cs Cs O Cs Cs O Cs Cs O Cs Cs O Cs Cs O Cs Cs O Cs Cs O Cs", "substrate_atoms": 128, "positions_from_the_learned_potential_A": [[-1.42, 8.7, 6.76], [-1.42, 6.91, 7.25], [2.83, 3.79, 7.33], [4.25, 5.09, 7.67], [2.83, 3.54, 9.16], [-2.83, 7.63, 9.63], [4.25, 4.71, 9.6], [2.83, 5.85, 10.11], [-1.42, 10.14, 11.46], [-1.42, 8.35, 11.97], [2.83, 5.41, 11.97], [-1.42, 6.56, 12.49], [2.83, 4.94, 13.81], [2.83, 3.15, 14.32], [-1.42, 6.09, 14.32], [-2.83, 7.24, 14.84], [4.25, 5.62, 16.16], [-1.42, 9.71, 16.68], [-2.83, 6.77, 16.68], [-1.42, 7.92, 17.2], [-2.83, 6.3, 18.52], [2.83, 4.51, 19.04], [-1.42, 7.45, 19.04], [-2.83, 8.6, 19.55], [-1.42, 6.99, 20.91], [4.25, 5.23, 21.37], [-2.84, 8.14, 21.38], [-1.42, 9.32, 21.84], [-2.83, 7.76, 23.32], [-2.85, 5.92, 23.71], [-1.42, 9.03, 23.63], [2.85, 4.12, 24.29], [1.42, 2.82, 6.76], [-4.25, 6.91, 7.25], [-0.0, 3.79, 7.33], [1.42, 5.09, 7.67], [-0.0, 3.54, 9.16], [0.0, 1.75, 9.63], [1.42, 4.71, 9.6], [-0.0, 5.85, 10.11], [1.42, 4.25, 11.46], [1.42, 2.47, 11.97], [-0.0, 5.41, 11.97], [-4.25, 6.56, 12.49], [0.0, 4.94, 13.81], [-0.0, 3.15, 14.32], [-4.25, 6.09, 14.32], [0.0, 1.36, 14.84], [1.42, 5.62, 16.16], [1.42, 3.83, 16.68], [0.0, 0.89, 16.68], [1.42, 2.04, 17.2], [0.0, 0.42, 18.52], [0.0, 4.51, 19.04], [1.42, 1.57, 19.04], [-0.0, 2.73, 19.55], [-4.26, 7.02, 20.9], [1.42, 5.24, 21.35], [-0.04, 2.3, 21.43], [1.44, 3.45, 21.82], [0.06, 1.86, 23.33], [-5.6, 5.92, 23.72], [1.4, 3.2, 23.61], [0.04, 4.16, 24.3], [1.42, 8.7, 6.76], [1.42, 6.91, 7.25], [-0.0, 9.67, 7.33], [-4.25, 5.09, 7.67], [-0.0, 9.42, 9.16], [0.0, 7.63, 9.63], [-4.25, 4.71, 9.6], [-0.0, 11.73, 10.11], [1.42, 10.14, 11.46], [1.42, 8.35, 11.97], [-0.0, 11.29, 11.97], [1.42, 6.56, 12.49], [0.0, 10.82, 13.81], [-0.0, 9.03, 14.32], [1.42, 6.09, 14.32], [-0.0, 7.24, 14.84], [-4.25, 5.62, 16.16], [1.42, 9.71, 16.68], [0.0, 6.77, 16.68], [1.42, 7.92, 17.2], [-0.0, 6.3, 18.52], [-0.0, 10.4, 19.04], [1.42, 7.45, 19.04], [-0.0, 8.6, 19.55], [1.43, 7.02, 20.9], [-4.25, 5.24, 21.36], [0.0, 8.14, 21.38], [1.4, 9.34, 21.84], [-0.01, 7.76, 23.33], [0.02, 5.91, 23.69], [1.43, 9.09, 23.64], [-0.02, 10.0, 24.31], [-1.42, 2.82, 6.76], [4.25, 6.91, 7.25], [-2.83, 3.79, 7.33], [-1.42, 5.09, 7.67], [-2.84, 3.54, 9.16], [2.84, 7.63, 9.63], [-1.42, 4.71, 9.6], [-2.83, 5.85, 10.11], [-1.42, 4.25, 11.46], [-1.42, 2.47, 11.97], [-2.83, 5.41, 11.97], [4.25, 6.56, 12.49], [-2.83, 4.94, 13.81], [-2.83, 3.15, 14.32], [4.25, 6.09, 14.32], [2.83, 7.24, 14.84], [-1.42, 5.62, 16.16], [-1.42, 3.83, 16.68], [2.83, 6.77, 16.68], [-1.42, 2.04, 17.2], [2.83, 6.3, 18.52], [-2.83, 4.51, 19.04], [-1.42, 1.57, 19.04], [2.83, 8.61, 19.56], [4.25, 7.0, 20.91], [-1.42, 5.2, 21.42], [2.87, 8.19, 21.44], [-1.42, 3.43, 21.9], [2.77, 7.74, 23.35], [2.77, 5.91, 23.71], [-1.42, 2.92, 24.2], [-2.87, 4.17, 24.32], [3.22, 6.42, 44.44], [0.13, 0.86, 43.78], [0.12, 9.67, 44.17], [-4.99, 6.04, 41.19], [0.64, 9.05, 41.44], [0.6, 6.21, 41.37], [0.79, 8.8, 38.52], [-2.09, 3.06, 38.49], [3.54, 6.13, 38.46], [-1.94, 2.81, 35.62], [3.69, 5.89, 35.6], [-2.02, 8.96, 35.56], [3.84, 5.64, 32.73], [-4.71, 5.78, 32.7], [0.92, 8.85, 32.67], [-4.54, 5.53, 29.82], [1.17, 8.62, 29.75], [1.03, 5.71, 30.13], [1.49, 7.76, 26.78], [-1.42, 2.27, 25.85], [4.24, 5.36, 26.74], [0.39, 3.48, 44.44], [2.96, 3.8, 43.78], [-2.72, 6.73, 44.17], [-2.16, 8.98, 41.19], [-2.19, 6.11, 41.44], [-2.23, 3.27, 41.37], [-2.04, 5.86, 38.52], [0.75, 6.0, 38.49], [0.71, 3.19, 38.46], [0.9, 5.75, 35.62], [0.85, 2.95, 35.6], [-4.85, 6.02, 35.56], [1.0, 2.7, 32.73], [-1.88, 8.72, 32.7], [-1.91, 5.91, 32.67], [-1.65, 8.42, 29.78], [-1.82, 5.49, 29.88], [-1.83, 2.8, 29.66], [-1.32, 5.19, 26.85], [1.63, 5.0, 27.72], [1.31, 2.53, 26.81]], "relaxed_positions_A": [[-1.42, 8.7, 6.76], [-1.42, 6.91, 7.25], [2.83, 3.79, 7.33], [4.25, 5.09, 7.67], [2.83, 3.54, 9.16], [-2.83, 7.63, 9.63], [4.25, 4.71, 9.6], [2.83, 5.85, 10.11], [-1.42, 10.14, 11.46], [-1.42, 8.35, 11.97], [2.83, 5.41, 11.97], [-1.42, 6.56, 12.49], [2.83, 4.94, 13.81], [2.83, 3.15, 14.32], [-1.42, 6.09, 14.32], [-2.83, 7.24, 14.84], [4.25, 5.62, 16.16], [-1.42, 9.71, 16.68], [-2.83, 6.77, 16.68], [-1.42, 7.92, 17.2], [-2.83, 6.3, 18.52], [2.83, 4.51, 19.04], [-1.42, 7.45, 19.04], [-2.83, 8.6, 19.55], [-1.42, 6.98, 20.9], [4.25, 5.22, 21.36], [-2.84, 8.13, 21.38], [-1.42, 9.31, 21.83], [-2.82, 7.74, 23.31], [-2.85, 5.9, 23.69], [-1.42, 9.02, 23.63], [2.85, 4.1, 24.27], [1.42, 2.82, 6.76], [-4.25, 6.91, 7.25], [-0.0, 3.79, 7.33], [1.42, 5.09, 7.67], [-0.0, 3.54, 9.16], [0.0, 1.75, 9.63], [1.42, 4.71, 9.6], [-0.0, 5.85, 10.11], [1.42, 4.25, 11.46], [1.42, 2.47, 11.97], [0.0, 5.41, 11.97], [-4.25, 6.56, 12.49], [0.0, 4.94, 13.81], [0.0, 3.15, 14.32], [-4.25, 6.09, 14.32], [0.0, 1.36, 14.84], [1.42, 5.62, 16.16], [1.42, 3.83, 16.68], [0.0, 0.89, 16.68], [1.42, 2.04, 17.2], [0.0, 0.42, 18.52], [0.0, 4.51, 19.04], [1.42, 1.57, 19.04], [0.0, 2.73, 19.55], [-4.26, 7.01, 20.89], [1.43, 5.23, 21.35], [-0.04, 2.29, 21.43], [1.44, 3.44, 21.82], [0.06, 1.85, 23.32], [-5.62, 5.9, 23.71], [1.4, 3.18, 23.6], [0.04, 4.14, 24.27], [1.42, 8.7, 6.76], [1.42, 6.91, 7.25], [-0.0, 9.67, 7.33], [-4.25, 5.09, 7.67], [-0.0, 9.42, 9.16], [0.0, 7.63, 9.63], [-4.25, 4.71, 9.6], [-0.0, 11.73, 10.11], [1.42, 10.14, 11.46], [1.42, 8.35, 11.97], [0.0, 11.29, 11.97], [1.42, 6.56, 12.49], [0.0, 10.82, 13.81], [0.0, 9.03, 14.32], [1.42, 6.09, 14.32], [0.0, 7.24, 14.84], [-4.25, 5.62, 16.16], [1.42, 9.71, 16.68], [0.0, 6.77, 16.68], [1.42, 7.92, 17.2], [0.0, 6.3, 18.52], [0.0, 10.4, 19.04], [1.42, 7.45, 19.04], [-0.0, 8.6, 19.55], [1.43, 7.01, 20.9], [-4.26, 5.23, 21.35], [0.01, 8.13, 21.39], [1.4, 9.32, 21.84], [-0.01, 7.74, 23.32], [0.01, 5.89, 23.68], [1.44, 9.06, 23.64], [-0.02, 9.99, 24.29], [-1.42, 2.82, 6.76], [4.25, 6.91, 7.25], [-2.83, 3.79, 7.33], [-1.42, 5.09, 7.67], [-2.84, 3.54, 9.16], [2.84, 7.63, 9.63], [-1.42, 4.71, 9.6], [-2.83, 5.85, 10.11], [-1.42, 4.25, 11.46], [-1.42, 2.47, 11.97], [-2.83, 5.41, 11.97], [4.25, 6.56, 12.49], [-2.83, 4.94, 13.81], [-2.83, 3.15, 14.32], [4.25, 6.09, 14.32], [2.83, 7.24, 14.84], [-1.42, 5.62, 16.16], [-1.42, 3.83, 16.68], [2.83, 6.77, 16.68], [-1.42, 2.04, 17.2], [2.83, 6.3, 18.52], [-2.83, 4.51, 19.04], [-1.42, 1.57, 19.04], [2.83, 8.61, 19.55], [4.25, 7.0, 20.9], [-1.42, 5.19, 21.41], [2.87, 8.18, 21.44], [-1.42, 3.42, 21.89], [2.78, 7.73, 23.33], [2.78, 5.9, 23.7], [-1.42, 2.92, 24.21], [-2.87, 4.15, 24.3], [3.25, 6.34, 44.42], [0.16, 0.78, 43.76], [0.15, 9.59, 44.15], [-4.96, 5.96, 41.17], [0.68, 8.97, 41.42], [0.63, 6.13, 41.35], [0.82, 8.72, 38.5], [-2.05, 2.98, 38.47], [3.58, 6.05, 38.44], [-1.91, 2.73, 35.6], [3.72, 5.81, 35.58], [-1.99, 8.88, 35.54], [3.87, 5.56, 32.71], [-4.68, 5.7, 32.68], [0.95, 8.77, 32.65], [-4.55, 5.54, 29.81], [1.17, 8.62, 29.68], [1.01, 5.74, 30.12], [1.46, 7.87, 26.84], [-1.41, 2.27, 25.85], [4.21, 5.42, 26.75], [0.42, 3.4, 44.42], [2.99, 3.72, 43.76], [-2.69, 6.65, 44.15], [-2.12, 8.9, 41.17], [-2.16, 6.03, 41.42], [-2.2, 3.19, 41.35], [-2.01, 5.78, 38.5], [0.78, 5.92, 38.47], [0.74, 3.11, 38.44], [0.93, 5.67, 35.6], [0.88, 2.87, 35.58], [-4.82, 5.94, 35.54], [1.03, 2.62, 32.71], [-1.84, 8.64, 32.68], [-1.88, 5.83, 32.65], [-1.66, 8.44, 29.8], [-1.82, 5.51, 29.8], [-1.83, 2.81, 29.68], [-1.31, 5.22, 26.87], [1.62, 5.06, 27.67], [1.33, 2.6, 26.8]], "largest_force_eV_per_A": 0.065}, "run_times": ["structure search with the learned potential PET-MAD and D3 (170 atoms): 451 s on 16 vCPUs (AMD EPYC).", "r²SCAN+rVV10 potentials and edges of a bulk crystal in our DFT code, 2 runs (3 to 4 atoms): 3 to 5 s each on 16 vCPUs (AMD EPYC).", "HSE06 band edges of a bulk crystal in our DFT code, 2 runs (3 to 4 atoms): 6 to 13 s each on 16 vCPUs (AMD EPYC, Intel Xeon).", "r²SCAN+rVV10 relaxation of a slab in our DFT code, 3 runs (42 to 170 atoms): 22 to 514 s each on 16 vCPUs (AMD EPYC).", "r²SCAN+rVV10 single point of a slab in our DFT code, 3 runs (42 to 170 atoms): 30 to 565 s each on 16 vCPUs (AMD EPYC)."]}